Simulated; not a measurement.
{"material": "P2₁/c La₂SiO₅(100) on P4/nmm Ba₂OTe(001)", "family": "junctions of semiconductors and insulators", "design": {"substrate": "Ba2OTe", "film": "La2SiO5", "fit": 1}, "method": "One abrupt interface between two stoichiometric slabs in vacuum, at 0 K, with the film strained to the substrate. Indices are on the axes of each space group's standard setting. Each crystal was relaxed beforehand in r²SCAN+rVV10 in VASP. The learned potential PET-MAD ranked its faces and endings, and with D3 chose the arrangement, and but for magnetic metals and some other magnets set the film's thinning and inner displacements and each slab's far face, which DFT holds as they are. r²SCAN+rVV10 in our DFT code (PAW, 480 eV, dipole correction) relaxed up to 6 Å on each side of the interface, and the same atoms of each slab alone, for up to three pairs of endings. The values are those of the pair with the highest work of separation less the cost of its two cuts, which is the potential's less what the bare slabs gain in DFT. Band edges are those of the unstrained bulk crystals in HSE06, plus any spin–orbit shift from r²SCAN in VASP, lined up by the atoms' potentials in each slab's middle, and followed to the interface along any field there.", "check_against_measurements": {"summary": "The valence offsets were compared with published measurements on 103 pairs, whatever face was measured, and the conduction offsets on 40, many of them derived from measured gaps. They were 0.91 and 0.93 eV off (root mean square). Half of the valence offsets were within 0.38 eV, but 19 missed by over 1 eV, and the worst by 3.9 eV. Sorted afterwards, those with a face that is said to be made neutral by a partly filled plane, or with a warning of a field, did no better than predicting no change, and those with a gap of over 6 eV were about 1.2 eV off. The work and the dipole are unchecked. About a fifth of the library was added after this comparison: most of its magnets, ordered alloys and semimetals, every crystal of over 24 atoms, and those with Pr, Nd or a noble gas.", "properties": {"valence offset": {"bar": "missed, with a mean error in a change of 0.92 eV, against a bar of 0.35 and 1.76 for predicting no change", "least_change_taken_as_resolved": "0.95 eV"}, "conduction offset": {"bar": "missed, with a mean error in a change of 0.70 eV, against a bar of 0.35 and 1.42 for predicting no change", "least_change_taken_as_resolved": "0.95 eV"}}}, "warnings": ["Only those faces of La₂SiO₅ that have small cells were tried, so it may have one of lower energy.", "Nothing tests how far the two crystals would react in time, or whether this interface could be grown. Other faces, endings or oxygen contents can give very different values."], "substrate": {"formula": "Ba2OTe", "space_group": "P4/nmm", "lattice_lengths_A": [5.042, 5.042, 9.982], "face": "(001)", "cells_in_the_ending": 1, "outer_planes_before_relaxing": "Ba, Te at 0.4 Å, O at 2.4 Å", "on_the_relaxed_bare_face": "each element's outermost atom lies at a depth of 0.0 Å for Ba, 0.3 Å for Te and 2.4 Å for O", "hse06_gap_eV": 2.42, "r2scan_rvv10_gap_without_spin_orbit_coupling_eV": 2.1, "spin_orbit_coupling_included": true, "bare_ionisation_energy_eV": 4.44, "bare_electron_affinity_eV": 2.02}, "film": {"formula": "La2SiO5", "space_group": "P2_1/c", "lattice_lengths_A": [9.279, 7.502, 7.012], "face": "(100)", "cells_in_the_ending": 1, "outer_planes_before_relaxing": "La₂O₂, O₂ at 0.4 Å, Si₂O₂ at 1.0 Å, O₄ at 2.6 Å", "on_the_relaxed_bare_face": "each element's outermost atom lies at a depth of 0.0 Å for O, 0.1 Å for La and 0.7 Å for Si", "note": "The lattice lengths are the unstrained crystal's, and the bare levels the strained film's.", "hse06_gap_eV": 6.24, "r2scan_rvv10_gap_without_spin_orbit_coupling_eV": 5.07, "spin_orbit_coupling_included": true, "bare_ionisation_energy_eV": 6.17, "bare_electron_affinity_eV": -0.08}, "fit": "1 cell of La₂SiO₅(100) on 2 of Ba₂OTe(001), with [010] along [110], in 50.8 Å² and 128 atoms; the film is strained by +1.7% and −5.0% in the plane and +2.0% along its normal", "values": {"valence_offset_eV": -2.55, "conduction_offset_eV": 1.28, "work_of_separation_J_per_m2": 0.89, "shortest_distance_across_A": 2.89, "interface_dipole_eV": -0.82, "alignment": "straddling (type I), with the lower conduction edge in Ba₂OTe and the higher valence edge in Ba₂OTe"}, "standard_errors": {}, "definitions": {"valence_offset_eV": "The film's valence edge less the substrate's.", "conduction_offset_eV": "The film's conduction edge less the substrate's.", "work_of_separation_J_per_m2": "The energy to part the interface into two relaxed slabs, with the film still strained.", "shortest_distance_across_A": "The shortest distance between an atom of the substrate and one of the film.", "interface_dipole_eV": "How far joining raises the film's levels against the substrate's, from where a common vacuum level puts them."}, "search": ["the learned potential PET-MAD, with D3's dispersion, relaxed 32 placings, and has a work of separation of 0.85 J/m² for this one", "Ba₂OTe ends, before relaxing and in one cell of its face, in Ba, Te at 0.4 Å, O at 2.4 Å", "La₂SiO₅ ends, before relaxing and in one cell of its face, in La₂O₂, O₂ at 0.4 Å, Si₂O₂ at 1.0 Å, O₄ at 2.6 Å"], "other_endings": [], "bonding": "shortest distance across 2.89 Å (O–Ba, the film's atom first); contacts within 1.17 times their covalent radii and 0.7 Å of both atoms' shortest: O–Ba 7.9 per nm² at 2.89–3.10 Å, La–Te 3.9 per nm² at 3.32–3.33 Å, Si–Ba 3.9 per nm² at 3.44 Å", "structure": {"cell_A": [[5.042, 5.042, 0.0], [-5.042, 5.042, 0.0], [0.0, 0.0, 57.6]], "symbols": "Ba Te O Ba Ba O Te Ba Ba Te O Ba Ba O Te Ba Ba Te O Ba Ba O Te Ba Ba Te O Ba Ba O Te Ba O O La La O O Si Si O O O O O O La La La La O O O O O O Si Si O O La La O O O O La La O O Si Si O O O O O O La La La La O O O O O O Si Si O O La La O O O O La La O O Si Si O O O O O O La La La La O O O O O O Si Si O O La La O O", "substrate_atoms": 32, "positions_from_the_learned_potential_A": [[0.0, 2.52, 6.76], [-2.52, 5.04, 7.08], [0.0, 2.53, 9.14], [5.04, 5.04, 10.04], [2.51, 2.52, 10.04], [-2.52, 5.04, 10.92], [0.0, 2.52, 13.0], [-2.52, 5.04, 13.36], [0.0, 2.52, 16.67], [-2.52, 5.04, 17.03], [0.0, 2.52, 19.11], [0.0, 10.07, 20.04], [2.51, 2.52, 19.93], [-2.46, 5.09, 20.9], [-0.15, 2.35, 22.87], [-2.33, 5.25, 23.36], [0.0, 7.57, 6.76], [2.52, 5.04, 7.08], [0.0, 7.57, 9.14], [-0.01, 5.04, 10.04], [2.51, 7.56, 10.04], [2.52, 5.04, 10.92], [0.0, 7.56, 13.0], [2.52, 5.04, 13.36], [0.0, 7.56, 16.67], [2.52, 5.04, 17.03], [0.0, 7.56, 19.11], [-0.01, 5.05, 19.93], [2.53, 7.55, 20.04], [2.46, 4.97, 20.9], [0.16, 7.7, 22.87], [2.3, 4.84, 23.35], [-1.3, 1.52, 50.84], [0.98, 8.83, 50.84], [0.28, 3.22, 50.76], [-0.72, 7.25, 50.76], [-3.24, 6.44, 50.74], [1.09, 5.73, 50.76], [2.61, 5.68, 50.15], [-3.19, 4.92, 50.14], [-1.55, 4.68, 50.09], [2.85, 4.04, 50.09], [2.63, 6.06, 48.51], [-3.56, 4.89, 48.5], [0.39, 3.26, 48.48], [-0.77, 7.14, 48.48], [-1.21, 4.96, 47.62], [2.57, 3.7, 47.64], [-0.19, 1.34, 47.25], [1.14, 7.72, 47.24], [-1.73, 3.01, 46.37], [-0.52, 9.26, 46.38], [0.89, 5.24, 46.34], [-2.77, 6.67, 46.35], [0.23, 1.56, 44.79], [0.86, 7.29, 44.78], [1.03, 5.65, 44.76], [-3.17, 6.52, 44.77], [-2.86, 5.02, 44.22], [2.55, 5.44, 44.19], [-1.72, 2.78, 43.95], [-0.29, 9.27, 43.96], [0.01, 4.87, 43.79], [-2.46, 7.6, 43.81], [-3.46, 3.57, 42.11], [4.05, 5.89, 42.09], [-1.73, 5.66, 41.95], [1.88, 4.21, 41.94], [-0.59, 3.42, 41.69], [-0.95, 8.05, 41.71], [0.57, 7.83, 41.14], [-0.28, 1.92, 41.13], [1.37, 1.84, 41.11], [0.73, 6.19, 41.12], [0.68, 8.24, 39.55], [-0.68, 1.78, 39.54], [-1.71, 5.45, 39.52], [2.09, 4.21, 39.51], [1.73, 2.02, 38.64], [0.48, 5.81, 38.66], [-2.27, 3.51, 38.29], [4.03, 4.76, 38.27], [-3.86, 5.13, 37.41], [2.42, 6.36, 37.42], [-1.21, 7.37, 37.38], [0.14, 3.75, 37.39], [-1.9, 3.69, 35.82], [3.78, 4.38, 35.81], [-1.1, 7.78, 35.79], [-0.25, 3.61, 35.8], [0.06, 2.11, 35.24], [0.42, 7.57, 35.22], [-3.85, 4.91, 34.98], [2.62, 6.36, 34.99], [-2.12, 7.0, 34.81], [0.45, 4.68, 34.84], [-0.55, 0.66, 33.14], [1.92, 8.02, 33.12], [1.19, 2.75, 32.98], [-0.25, 6.34, 32.97], [-2.72, 5.55, 32.72], [1.96, 5.13, 32.74], [3.48, 4.92, 32.17], [-2.41, 4.05, 32.16], [-0.76, 3.97, 32.14], [-1.4, 8.32, 32.15], [3.61, 5.32, 30.58], [-2.8, 3.91, 30.57], [1.2, 2.53, 30.55], [-0.02, 6.35, 30.53], [-0.34, 4.17, 29.69], [-1.67, 7.89, 29.71], [-4.39, 5.62, 29.3], [1.93, 6.89, 29.28], [-0.93, 2.27, 28.46], [0.22, 8.48, 28.47], [1.89, 4.48, 28.35], [-1.99, 5.67, 28.36], [-4.07, 5.87, 26.84], [1.67, 6.56, 26.84], [1.9, 4.93, 26.76], [-2.43, 5.64, 26.76], [-2.36, 4.17, 26.03], [3.37, 4.86, 26.02], [-0.78, 2.34, 26.12], [0.15, 8.32, 26.12], [0.77, 4.13, 25.95], [-1.64, 6.76, 25.94]], "relaxed_positions_A": [[0.0, 2.52, 6.76], [-2.52, 5.04, 7.08], [0.0, 2.53, 9.14], [5.04, 5.04, 10.04], [2.51, 2.52, 10.04], [-2.52, 5.04, 10.92], [0.0, 2.52, 13.0], [-2.52, 5.04, 13.36], [0.0, 2.52, 16.67], [-2.52, 5.04, 17.03], [0.0, 2.52, 19.11], [0.01, 10.07, 20.06], [2.52, 2.51, 19.95], [-2.44, 5.08, 20.92], [-0.13, 2.32, 22.88], [-2.31, 5.23, 23.38], [0.0, 7.57, 6.76], [2.52, 5.04, 7.08], [0.0, 7.57, 9.14], [-0.01, 5.04, 10.04], [2.51, 7.56, 10.04], [2.52, 5.04, 10.92], [0.0, 7.56, 13.0], [2.52, 5.04, 13.36], [0.0, 7.56, 16.67], [2.52, 5.04, 17.03], [0.0, 7.56, 19.11], [0.01, 5.04, 19.94], [2.53, 7.55, 20.06], [2.48, 4.96, 20.92], [0.18, 7.68, 22.88], [2.32, 4.82, 23.38], [-1.31, 1.53, 50.87], [0.97, 8.84, 50.87], [0.27, 3.23, 50.79], [-0.74, 7.27, 50.79], [-3.26, 6.46, 50.77], [1.08, 5.75, 50.79], [2.59, 5.69, 50.18], [-3.2, 4.94, 50.17], [-1.56, 4.69, 50.12], [2.84, 4.05, 50.12], [2.62, 6.07, 48.54], [-3.58, 4.9, 48.53], [0.37, 3.28, 48.51], [-0.78, 7.15, 48.51], [-1.22, 4.97, 47.65], [2.56, 3.71, 47.67], [-0.21, 1.36, 47.28], [1.13, 7.73, 47.27], [-1.75, 3.02, 46.4], [-0.54, 9.28, 46.41], [0.88, 5.26, 46.37], [-2.78, 6.68, 46.38], [0.22, 1.57, 44.82], [0.85, 7.3, 44.81], [1.02, 5.66, 44.79], [-3.18, 6.53, 44.8], [-2.87, 5.03, 44.25], [2.53, 5.45, 44.22], [-1.73, 2.79, 43.98], [-0.3, 9.29, 43.99], [-0.0, 4.88, 43.82], [-2.47, 7.61, 43.84], [-3.47, 3.58, 42.14], [4.04, 5.9, 42.12], [-1.74, 5.67, 41.98], [1.87, 4.22, 41.98], [-0.6, 3.43, 41.72], [-0.96, 8.06, 41.74], [0.55, 7.85, 41.17], [-0.3, 1.93, 41.16], [1.35, 1.85, 41.14], [0.72, 6.2, 41.15], [0.66, 8.25, 39.58], [-0.69, 1.8, 39.57], [-1.73, 5.46, 39.55], [2.07, 4.22, 39.54], [1.72, 2.03, 38.67], [0.47, 5.83, 38.69], [-2.28, 3.52, 38.32], [4.01, 4.77, 38.3], [-3.88, 5.14, 37.44], [2.4, 6.37, 37.45], [-1.23, 7.38, 37.41], [0.13, 3.76, 37.42], [-1.91, 3.7, 35.85], [3.76, 4.39, 35.84], [-1.11, 7.79, 35.82], [-0.27, 3.62, 35.83], [0.04, 2.12, 35.27], [0.4, 7.58, 35.25], [-3.86, 4.92, 35.01], [2.61, 6.37, 35.02], [-2.13, 7.01, 34.84], [0.44, 4.7, 34.87], [-0.56, 0.67, 33.17], [1.91, 8.03, 33.15], [1.17, 2.76, 33.01], [-0.26, 6.35, 33.0], [-2.73, 5.56, 32.75], [1.95, 5.15, 32.77], [3.46, 4.93, 32.2], [-2.43, 4.06, 32.19], [-0.78, 3.98, 32.17], [-1.41, 8.33, 32.18], [3.59, 5.33, 30.61], [-2.81, 3.93, 30.59], [1.18, 2.53, 30.58], [-0.03, 6.36, 30.57], [-0.36, 4.19, 29.72], [-1.68, 7.91, 29.74], [-4.41, 5.63, 29.31], [1.91, 6.91, 29.3], [-0.93, 2.29, 28.5], [0.21, 8.49, 28.5], [1.86, 4.5, 28.39], [-2.0, 5.69, 28.39], [-4.08, 5.89, 26.86], [1.65, 6.57, 26.86], [1.88, 4.93, 26.78], [-2.44, 5.67, 26.79], [-2.37, 4.18, 26.08], [3.36, 4.87, 26.07], [-0.79, 2.35, 26.14], [0.15, 8.34, 26.14], [0.76, 4.14, 25.97], [-1.63, 6.78, 25.97]], "largest_force_eV_per_A": 0.064}, "run_times": ["structure search with the learned potential PET-MAD and D3 (128 atoms): 603 s on 16 vCPUs (AMD EPYC).", "r²SCAN+rVV10 potentials and edges of a bulk crystal in our DFT code, 2 runs (8 to 32 atoms): 6 to 19 s each on 16 vCPUs (AMD EPYC, Intel Xeon).", "HSE06 band edges of a bulk crystal in our DFT code (8 atoms): 8 s on 16 vCPUs (AMD EPYC).", "HSE06 band edges of a bulk crystal in our DFT code (32 atoms): 12 s on 60 vCPUs (AMD EPYC).", "r²SCAN+rVV10 relaxation of a slab in our DFT code, 3 runs (32 to 128 atoms): 22 to 205 s each on 16 vCPUs (AMD EPYC).", "r²SCAN+rVV10 single point of a slab in our DFT code, 3 runs (32 to 128 atoms): 28 to 230 s each on 16 vCPUs (AMD EPYC)."]}